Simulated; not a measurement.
{"series": "Ordered monolayers: R–COOH → RCOO* + H*; bare α-Al₂O₃(1-102); 2.74 molecules per nm²", "what_changes": "the tail", "about": "These values are gathered from the members' own records, and the series may have further members that aren't given here. A pair of members is compared in the methods that have both. The methods disagree on it if two put it in opposite orders, each by more than any stated margin, and it's otherwise too close to tell if one is within that margin. Signs are counted likewise. A percentage is null where the mean size is within the margin. Agreement between methods doesn't show that they're right.", "quantities": [{"quantity": "the energy of the equation, per molecule, in eV", "methods_and_checks": ["Plane-wave PAW DFT in VASP 6.6.1, at 0 K with no vibrations. rev-vdW-DF2 relaxed the structures, and r²SCAN+rVV10, optB88-vdW and BEEF-vdW are single points on those. These calculations missed our marks against measured monolayers, as their changes of work function are off by 69 to 87%, mostly too negative, and their energies are unchecked. A second, harder search of 55 random layers found a packing over 0.1 eV lower for 3 of them, by up to 0.3 eV (16%). It moved their changes of work function, which depend strongly on the packing, by about 0.14 eV (12%) on average, and by up to 1.6 eV."], "members": [{"member": "R = butyl", "rev-vdW-DF2": -3.2, "r²SCAN+rVV10": -3.46, "optB88-vdW": -3.46, "BEEF-vdW": -2.75}, {"member": "R = phenyl", "rev-vdW-DF2": -3.16, "r²SCAN+rVV10": -3.41, "optB88-vdW": -3.41, "BEEF-vdW": -2.78}, {"member": "R = octyl", "rev-vdW-DF2": -3.49, "r²SCAN+rVV10": -3.75, "optB88-vdW": -3.89, "BEEF-vdW": -3.01}, {"member": "R = 1H,1H,2H,2H-perfluorodecyl", "rev-vdW-DF2": -3.63, "r²SCAN+rVV10": -4.08, "optB88-vdW": -4.28, "BEEF-vdW": -3.37}, {"member": "R = dodecyl", "rev-vdW-DF2": -3.79, "r²SCAN+rVV10": -4.04, "optB88-vdW": -4.31, "BEEF-vdW": -3.36}, {"member": "R = octadecyl", "rev-vdW-DF2": -4.24, "r²SCAN+rVV10": -4.5, "optB88-vdW": -4.97, "BEEF-vdW": -3.63}], "agreement": {"margin": 0.1, "all methods": {"on_each_member's_sign": {"agree": 6, "disagree": 0}, "on_each_pair's_order": {"agree": 13, "disagree": 0, "too_close_to_tell": 2}}, "r²SCAN+rVV10 against rev-vdW-DF2": {"on_each_member's_sign": {"agree": 6, "disagree": 0}, "on_each_pair's_order": {"agree": 13, "disagree": 0, "too_close_to_tell": 2}, "mean_difference": -0.288, "mean_absolute_difference_as_percent_of_the_mean_size": 8.0, "mean_absolute_difference_in_changes_between_members_as_percent_of_their_mean_size": 14.1}, "optB88-vdW against rev-vdW-DF2": {"on_each_member's_sign": {"agree": 6, "disagree": 0}, "on_each_pair's_order": {"agree": 13, "disagree": 0, "too_close_to_tell": 2}, "mean_difference": -0.468, "mean_absolute_difference_as_percent_of_the_mean_size": 13.1, "mean_absolute_difference_in_changes_between_members_as_percent_of_their_mean_size": 50.5}, "BEEF-vdW against rev-vdW-DF2": {"on_each_member's_sign": {"agree": 6, "disagree": 0}, "on_each_pair's_order": {"agree": 13, "disagree": 0, "too_close_to_tell": 2}, "mean_difference": 0.435, "mean_absolute_difference_as_percent_of_the_mean_size": 12.1, "mean_absolute_difference_in_changes_between_members_as_percent_of_their_mean_size": 28.3}}}, {"quantity": "the change of work function, in eV", "methods_and_checks": ["Plane-wave PAW DFT in VASP 6.6.1, at 0 K with no vibrations. rev-vdW-DF2 relaxed the structures, and r²SCAN+rVV10, optB88-vdW and BEEF-vdW are single points on those. These calculations missed our marks against measured monolayers, as their changes of work function are off by 69 to 87%, mostly too negative, and their energies are unchecked. A second, harder search of 55 random layers found a packing over 0.1 eV lower for 3 of them, by up to 0.3 eV (16%). It moved their changes of work function, which depend strongly on the packing, by about 0.14 eV (12%) on average, and by up to 1.6 eV."], "members": [{"member": "R = butyl", "rev-vdW-DF2": -1.05, "r²SCAN+rVV10": -1.04, "optB88-vdW": -1.05, "BEEF-vdW": -0.98}, {"member": "R = phenyl", "rev-vdW-DF2": -1.1, "r²SCAN+rVV10": -1.09, "optB88-vdW": -1.11, "BEEF-vdW": -1.04}, {"member": "R = octyl", "rev-vdW-DF2": -1.03, "r²SCAN+rVV10": -1.02, "optB88-vdW": -1.03, "BEEF-vdW": -0.96}, {"member": "R = 1H,1H,2H,2H-perfluorodecyl", "rev-vdW-DF2": -0.34, "r²SCAN+rVV10": -0.32, "optB88-vdW": -0.34, "BEEF-vdW": -0.28}, {"member": "R = dodecyl", "rev-vdW-DF2": -1.04, "r²SCAN+rVV10": -1.03, "optB88-vdW": -1.04, "BEEF-vdW": -0.97}, {"member": "R = octadecyl", "rev-vdW-DF2": -1.07, "r²SCAN+rVV10": -1.06, "optB88-vdW": -1.07, "BEEF-vdW": -1.01}], "agreement": {"margin": 0.3, "all methods": {"on_each_member's_sign": {"agree": 5, "disagree": 0, "too_close_to_tell": 1}, "on_each_pair's_order": {"agree": 5, "disagree": 0, "too_close_to_tell": 10}}, "r²SCAN+rVV10 against rev-vdW-DF2": {"on_each_member's_sign": {"agree": 6, "disagree": 0}, "on_each_pair's_order": {"agree": 5, "disagree": 0, "too_close_to_tell": 10}, "mean_difference": 0.0117, "mean_absolute_difference_as_percent_of_the_mean_size": 1.2, "mean_absolute_difference_in_changes_between_members_as_percent_of_their_mean_size": null}, "optB88-vdW against rev-vdW-DF2": {"on_each_member's_sign": {"agree": 6, "disagree": 0}, "on_each_pair's_order": {"agree": 5, "disagree": 0, "too_close_to_tell": 10}, "mean_difference": -0.00167, "mean_absolute_difference_as_percent_of_the_mean_size": 0.2, "mean_absolute_difference_in_changes_between_members_as_percent_of_their_mean_size": null}, "BEEF-vdW against rev-vdW-DF2": {"on_each_member's_sign": {"agree": 5, "disagree": 0, "too_close_to_tell": 1}, "on_each_pair's_order": {"agree": 5, "disagree": 0, "too_close_to_tell": 10}, "mean_difference": 0.065, "mean_absolute_difference_as_percent_of_the_mean_size": 6.9, "mean_absolute_difference_in_changes_between_members_as_percent_of_their_mean_size": null}}}]}